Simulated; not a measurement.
{"formula": "Mg3Mo2O8(OH)2", "space_group": "P2_1/c", "property": "band gap", "method": {"name": "HSE06, without phonons or spin–orbit coupling, but for the values that name the coupling", "program": "dft"}, "notes": ["Coordinates of k are in the reciprocal axes of the conventional cell."], "structure": {"cell": {"a": 5.337, "b": 14.672, "c": 6.766, "beta": 127.63}, "sites": [["Mg", "2a", 0, 0, 0], ["Mg", "4e", 0.4119, 0.0992, 0.5172], ["Mo", "4e", 0.3964, 0.6537, 0.3759], ["O", "4e", 0.0212, 0.6416, 0.0881], ["O", "4e", 0.1922, 0.5245, 0.8573], ["O", "4e", 0.3129, 0.1095, 0.1505], ["O", "4e", 0.3999, 0.5887, 0.601], ["O", "4e", 0.4571, 0.7312, 0.9572], ["H", "4e", 0.0691, 0.5553, 0.8978]], "relaxed_in": "r²SCAN", "starting_structure": "a guess, made by putting other elements into another crystal's structure, and relaxing or resizing it with learned potentials"}, "values": {"band_gap_eV": 5.65, "gap_type": "direct", "valence_top_at": "zone-boundary point k = (0.5, 0, 0)", "conduction_bottom_at": "zone-boundary point k = (0.5, 0, 0)", "least_direct_gap_eV": 5.65, "band_gap_with_spin_orbit_eV": 5.65}, "ground_state": {"method": "r²SCAN", "program": "dft", "energy_above_hull_meV_per_atom": 0, "band_gap_eV": 4.52, "magnetic_order": "none"}, "notes_on_the_results": {"notes": ["Spin–orbit coupling doesn't change the gap in r²SCAN on this structure, and so is taken not to change HSE06's."], "on_the_method": {"known_error": "In our tests on 35 oxides of early transition metals to which it gave over 4 eV, HSE06's gap was always wider than the measured one, mostly an edge of absorption, by 1.0 eV on average."}}, "run_times": {"this_property": ["HSE06 single point with band energies (34 atoms, 12 k-points, bands at 7 k-points): 54 s on 16 vCPUs (Intel Xeon).", "r²SCAN+SOC single point with band energies (34 atoms, 24 k-points, with a search for the band edges over many further k-points): 26 s on 16 vCPUs (Intel Xeon).", "Together these used 21 vCPU-minutes.", "Of these, the runs added for a study of the band edges with spin–orbit coupling (methods run: r²SCAN+SOC) used 6.9 vCPU-minutes.", "A calculation may also rest on runs that weren't added for it."]}}